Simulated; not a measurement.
{"formula": "Y4SiSb2", "space_group": "I-42d", "property": "magnetic ground state among collinear orders", "method": {"name": "r²SCAN+rVV10", "program": "dft", "known_error": "On metals with no moment on V to Ni or in an f shell in our tests, it told rightly whether a magnet has a net moment or is an antiferromagnet in 4 of 7, gave moments to 7 of 18 that have no magnetic order, and made weak magnets' moments several times too large. Its competing phases and elements may have used any of our builds. Put on one zero, their energies agreed within 0.13 meV per atom in nine of ten, but about one magnetic run in fifty ended in another state."}, "notes": ["The moments are spins alone, and a site's is that within a sphere whose radius is about 0.4 of its atom's shortest bond.", "The values with spin–orbit coupling rest on a further run, with no atom moved and the spins started along c. All the others leave it out.", "The polarisation is averaged over about 0.1 eV."], "caution": "Some of these results are doubtful; see the notes after them.", "structure": {"cell": {"a": 8.963, "c": 9.242}, "sites": [["Y", "16e", 0.0695, 0.1909, 0.2966], ["Si", "4a", 0, 0, 0], ["Sb", "8d", 0.3847, 0.25, 0.125]], "relaxed_in": "r²SCAN+rVV10", "starting_structure": "a guess, made by putting other elements into a known structure and scaling its cell"}, "values": {"magnetic_order": "ferromagnetic", "kind_of_order_is_decided_in_this_method": true, "net_moment_μB_per_formula_unit": 1.83, "magnetisation_T": 0.12, "site_moments_μB": {"Y": 0.19, "Si": -0.05}, "spin_polarisation_at_fermi_level_percent": 33, "with_spin_orbit": {"sizes_of_spin_moments_μB": {"Y": 0.19}, "net_spin_moment_μB_per_formula_unit": 1.86}, "without_it_on_the_same_k_points": {"sizes_of_spin_moments_μB": {"Y": 0.19}, "net_spin_moment_μB_per_formula_unit": 1.86}, "list_of_orders": [{"order": "parallel spins", "energy_meV_per_magnetic_atom": 0}, {"order": "no moments", "energy_meV_per_magnetic_atom": 11.2}]}, "ground_state": {"method": "r²SCAN+rVV10", "program": "dft", "energy_above_hull_meV_per_atom": 44}, "notes_on_the_results": {"notes": ["By their coarse meshes of k-points, the list's energies can be several meV off.", "DFT often gives a metal weak moments that the real one lacks, so this one's may not be real.", "This is the lowest state found from ten collinear starts. The list's distances and energies, per Y, are from rougher runs with fewer k-points, on the structure relaxed from parallel spins. With the two compared states relaxed and with the full k-points, the best other state lies 11.3 meV per Y higher.", "It isn't a half-metal: the minority spin has a gap of 0.19 eV, but the Fermi level lies 0.16 eV above it."]}}